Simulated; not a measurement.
{"material": "P-42₁m BaSe₃(001) on Ia-3 In₂O₃(100)", "family": "junctions of semiconductors and insulators", "design": {"substrate": "In2O3", "film": "BaSe3", "fit": 1}, "method": "One abrupt interface between two stoichiometric slabs in vacuum, at 0 K, with the film strained to the substrate. Indices are on the axes of each space group's standard setting. Each crystal was relaxed beforehand in r²SCAN+rVV10 in VASP. The learned potential PET-MAD ranked its faces and endings, and with D3 chose the arrangement, and but for magnetic metals and some other magnets set the film's thinning and inner displacements and each slab's far face, which DFT holds as they are. r²SCAN+rVV10 in our DFT code (PAW, 480 eV, dipole correction) relaxed up to 6 Å on each side of the interface, and the same atoms of each slab alone, for up to three pairs of endings. The values are those of the pair with the highest work of separation less the cost of its two cuts, which is the potential's less what the bare slabs gain in DFT. Band edges are those of the unstrained bulk crystals in HSE06, plus any spin–orbit shift from r²SCAN in VASP, lined up by the atoms' potentials in each slab's middle, and followed to the interface along any field there.", "check_against_measurements": {"summary": "The valence offsets were compared with published measurements on 103 pairs, whatever face was measured, and the conduction offsets on 40, many of them derived from measured gaps. They were 0.91 and 0.93 eV off (root mean square). Half of the valence offsets were within 0.38 eV, but 19 missed by over 1 eV, and the worst by 3.9 eV. Sorted afterwards, those with a face that is said to be made neutral by a partly filled plane, or with a warning of a field, did no better than predicting no change, and those with a gap of over 6 eV were about 1.2 eV off. The work and the dipole are unchecked. About a fifth of the library was added after this comparison: most of its magnets, ordered alloys and semimetals, every crystal of over 24 atoms, and those with Pr, Nd or a noble gas.", "properties": {"valence offset": {"bar": "missed, with a mean error in a change of 0.92 eV, against a bar of 0.35 and 1.76 for predicting no change", "least_change_taken_as_resolved": "0.95 eV"}, "conduction offset": {"bar": "missed, with a mean error in a change of 0.70 eV, against a bar of 0.35 and 1.42 for predicting no change", "least_change_taken_as_resolved": "0.95 eV"}}}, "warnings": ["Only those faces of In₂O₃ that have small cells were tried, so it may have one of lower energy.", "Nothing tests how far the two crystals would react in time, or whether this interface could be grown. Other faces, endings or oxygen contents can give very different values."], "caution": "Some of these results are doubtful; see the notes after them.", "substrate": {"formula": "In2O3", "space_group": "Ia-3", "lattice_lengths_A": [10.15, 10.15, 10.15], "face": "(100)", "cells_in_the_ending": 1, "outer_planes_before_relaxing": "O₂, In₂ at 1.2 Å, In₂ at 1.5 Å, O₆ at 2.3 Å (the cut goes through a plane of O₈, and leaves it partly filled, with O₂)", "on_the_relaxed_bare_face": "each element's outermost atom lies at a depth of 0.0 Å for O and 1.2 Å for In", "hse06_gap_eV": 2.6, "r2scan_rvv10_gap_without_spin_orbit_coupling_eV": 1.61, "spin_orbit_coupling_included": true, "bare_ionisation_energy_eV": 8.43, "bare_electron_affinity_eV": 5.82}, "film": {"formula": "BaSe3", "space_group": "P-42_1m", "lattice_lengths_A": [7.308, 7.308, 4.229], "face": "(001)", "cells_in_the_ending": 1, "outer_planes_before_relaxing": "Se₂, Se at 1.3 Å, Ba₂ at 2.1 Å, Se at 2.8 Å (the cut goes through a plane of Se₄, and leaves it partly filled, with Se₂)", "on_the_relaxed_bare_face": "each element's outermost atom lies at a depth of 0.0 Å for Se and 1.9 Å for Ba", "note": "The lattice lengths are the unstrained crystal's, and the bare levels the strained film's.", "hse06_gap_eV": 1.86, "r2scan_rvv10_gap_without_spin_orbit_coupling_eV": 1.33, "spin_orbit_coupling_included": true, "bare_ionisation_energy_eV": 6.46, "bare_electron_affinity_eV": 4.6}, "fit": "2 cells of BaSe₃(001) on 1 of In₂O₃(100), with [110] along [001], in 103.0 Å² and 256 atoms; the film is strained by −1.8% and −1.8% in the plane and +1.6% along its normal", "values": {"valence_offset_eV": 1.58, "conduction_offset_eV": 0.83, "work_of_separation_J_per_m2": 1.08, "shortest_distance_across_A": 2.35, "interface_dipole_eV": -0.39, "alignment": "staggered (type II), with the lower conduction edge in In₂O₃ and the higher valence edge in BaSe₃"}, "standard_errors": {}, "definitions": {"valence_offset_eV": "The film's valence edge less the substrate's.", "conduction_offset_eV": "The film's conduction edge less the substrate's.", "work_of_separation_J_per_m2": "The energy to part the interface into two relaxed slabs, with the film still strained.", "shortest_distance_across_A": "The shortest distance between an atom of the substrate and one of the film.", "interface_dipole_eV": "How far joining raises the film's levels against the substrate's, from where a common vacuum level puts them."}, "search": ["the learned potential PET-MAD, with D3's dispersion, relaxed 32 placings of 2 pairs of endings, and has a work of separation of 1.07 J/m² for this one", "In₂O₃ ends, before relaxing and in one cell of its face, in O₂, In₂ at 1.2 Å, In₂ at 1.5 Å, O₆ at 2.3 Å (the cut goes through a plane of O₈, and leaves it partly filled, with O₂)", "BaSe₃ ends, before relaxing and in one cell of its face, in Se₂, Se at 1.3 Å, Ba₂ at 2.1 Å, Se at 2.8 Å (the cut goes through a plane of Se₄, and leaves it partly filled, with Se₂)"], "other_endings": ["in the same DFT with In₂O₃ ending in O, In₂ at 1.2 Å, In₂ at 1.5 Å, O₇ at 2.4 Å (the cut goes through a plane of O₈, and leaves it partly filled, with O), which ranks 0.18 J/m² behind: valence offset +1.03 eV, conduction offset +0.29 eV, dipole +0.14 eV and work of separation 1.05 J/m², with a bare ionisation energy of 7.35 eV for In₂O₃ and Se–O nearest across (its joined cell's furthest atom, of Se, moved 1.98 Å; less sure, for states deep in a bare slab's gap, a rearranged joined cell and the start of a reaction or of mixing)"], "bonding": "shortest distance across 2.35 Å (Se–O, the film's atom first); contacts within 1.17 times their covalent radii and 0.7 Å of both atoms' shortest: Ba–O 4.9 per nm² at 2.52–3.16 Å, Se–In 4.9 per nm² at 2.55–2.96 Å, Ba–In 1.0 per nm² at 3.64 Å", "structure": {"cell_A": [[10.15, 0.0, 0.0], [0.0, 10.15, 0.0], [0.0, 0.0, 61.44]], "symbols": "O O In In In In O O O O O O O O O O In In In In In In In In O O O O O O O O O O O O In In In In In In In In O O O O O O O O O O O O In In In In In In In In O O O O O O O O O O O O In In In In In In In In O O O O O O O O O O O O In In In In In In In In O O O O O O O O O O O O In In In In In In In In O O O O O O O O O O O O In In In In In In In In O O O O O O O O O O In In In In O O Se Se Se Ba Ba Se Se Se Se Se Se Ba Ba Se Se Se Se Se Se Ba Ba Se Se Se Se Se Se Ba Ba Se Se Se Se Se Se Ba Ba Se Se Se Se Se Se Ba Ba Se Se Se Se Se Se Ba Ba Se Se Se Se Se Se Ba Ba Se Se Se Se Se Se Ba Ba Se Se Se Se Se Se Ba Ba Se Se Se Se Se Se Ba Ba Se Se Se Se Se Se Ba Ba Se Se Se", "substrate_atoms": 160, "positions_from_the_learned_potential_A": [[8.84, 6.26, 6.77], [6.41, 3.89, 6.78], [5.58, 2.58, 7.98], [9.66, 7.57, 7.98], [2.54, 10.15, 8.54], [7.62, 5.08, 8.01], [1.37, 8.39, 8.68], [8.96, 3.63, 9.02], [6.27, 6.53, 9.02], [3.72, 1.76, 8.68], [8.68, 9.07, 9.04], [6.56, 1.08, 9.04], [6.18, 3.77, 9.63], [1.16, 1.14, 9.52], [9.04, 6.38, 9.62], [3.92, 9.01, 9.53], [7.53, 7.68, 10.29], [7.7, 2.47, 10.29], [2.54, 2.45, 10.44], [2.54, 7.7, 10.44], [5.19, 0.32, 10.39], [9.93, 4.76, 10.47], [10.04, 9.84, 10.39], [5.3, 5.39, 10.47], [9.04, 1.22, 11.39], [3.9, 3.89, 11.3], [6.19, 8.94, 11.39], [1.18, 6.27, 11.3], [3.56, 1.08, 11.69], [1.52, 9.07, 11.69], [6.69, 6.25, 11.82], [8.54, 3.91, 11.82], [3.91, 6.62, 11.64], [6.31, 1.55, 11.85], [8.92, 8.61, 11.85], [1.17, 3.53, 11.64], [2.54, 5.07, 12.55], [7.61, 0.0, 12.61], [9.8, 2.53, 12.93], [0.31, 7.62, 12.91], [5.43, 7.62, 12.92], [4.77, 2.53, 12.91], [7.61, 5.08, 13.3], [2.54, 0.0, 13.27], [6.28, 3.51, 14.03], [3.87, 8.58, 14.03], [1.2, 1.57, 14.03], [8.95, 6.64, 14.03], [6.64, 9.04, 14.12], [8.58, 1.11, 14.12], [3.51, 3.96, 14.12], [1.57, 6.19, 14.12], [1.11, 8.95, 14.48], [6.19, 6.28, 14.48], [3.96, 1.2, 14.48], [9.04, 3.87, 14.48], [2.54, 2.54, 15.45], [2.54, 7.61, 15.45], [7.61, 7.61, 15.45], [7.61, 2.54, 15.45], [0.0, 5.42, 15.45], [5.08, 9.81, 15.45], [5.08, 4.73, 15.45], [0.0, 0.34, 15.45], [3.96, 6.28, 16.42], [9.04, 8.95, 16.42], [1.11, 3.87, 16.42], [6.19, 1.2, 16.42], [8.58, 6.19, 16.79], [6.64, 3.96, 16.79], [1.57, 1.11, 16.79], [3.51, 9.04, 16.79], [8.95, 1.57, 16.88], [1.2, 6.64, 16.88], [3.87, 3.51, 16.88], [6.28, 8.58, 16.88], [7.61, 0.0, 17.65], [2.54, 5.08, 17.65], [4.73, 7.61, 17.99], [5.42, 2.54, 17.99], [0.34, 2.54, 17.99], [9.81, 7.61, 17.99], [2.54, 0.0, 18.33], [7.61, 5.08, 18.33], [1.2, 8.58, 19.1], [8.95, 3.51, 19.1], [6.28, 6.64, 19.1], [3.87, 1.57, 19.1], [1.57, 3.96, 19.19], [3.51, 6.19, 19.19], [8.58, 9.04, 19.19], [6.64, 1.11, 19.19], [6.19, 3.87, 19.56], [1.11, 1.2, 19.56], [9.04, 6.28, 19.56], [3.96, 8.95, 19.56], [7.61, 7.61, 20.53], [7.61, 2.54, 20.53], [2.54, 2.54, 20.53], [2.54, 7.61, 20.53], [5.08, 0.34, 20.53], [0.0, 4.73, 20.53], [0.0, 9.81, 20.53], [5.08, 5.42, 20.53], [9.04, 1.2, 21.5], [3.96, 3.87, 21.5], [6.19, 8.95, 21.5], [1.11, 6.28, 21.5], [3.51, 1.11, 21.87], [1.57, 9.04, 21.87], [6.64, 6.19, 21.87], [8.58, 3.96, 21.87], [3.87, 6.64, 21.96], [6.28, 1.57, 21.96], [8.95, 8.58, 21.96], [1.2, 3.51, 21.96], [2.54, 5.08, 22.69], [7.62, 0.03, 22.7], [9.82, 2.54, 23.1], [0.35, 7.64, 23.04], [5.39, 7.63, 23.03], [4.73, 2.54, 23.05], [7.61, 5.06, 23.42], [2.5, 0.02, 23.38], [6.26, 3.53, 24.25], [3.82, 8.59, 24.11], [1.21, 1.56, 24.2], [9.0, 6.64, 24.33], [6.61, 9.07, 24.2], [8.6, 1.13, 24.3], [3.48, 3.94, 24.21], [1.61, 6.26, 24.21], [1.02, 8.97, 24.63], [6.24, 6.29, 24.61], [3.97, 1.19, 24.58], [9.0, 3.91, 24.75], [2.67, 2.44, 25.66], [2.43, 7.7, 25.63], [7.63, 7.75, 25.48], [7.53, 2.48, 25.62], [0.18, 5.44, 25.53], [5.01, 9.78, 25.54], [4.97, 4.82, 25.48], [10.13, 0.34, 25.66], [3.88, 6.33, 26.44], [8.91, 9.02, 26.61], [1.3, 3.93, 26.36], [6.25, 1.04, 26.42], [1.4, 1.23, 26.98], [3.45, 9.13, 26.84], [8.82, 1.69, 27.22], [1.15, 6.59, 27.11], [4.01, 3.52, 26.98], [6.24, 8.32, 26.91], [7.47, 10.08, 27.67], [2.72, 5.02, 27.75], [4.52, 7.79, 27.97], [0.28, 2.85, 27.85], [1.44, 4.03, 29.17], [3.55, 6.48, 29.26], [8.75, 7.98, 54.67], [3.68, 6.76, 54.66], [8.76, 9.91, 53.29], [6.22, 2.3, 52.69], [6.21, 7.37, 52.69], [3.69, 9.92, 51.82], [5.7, 9.91, 50.57], [6.75, 4.84, 50.57], [8.76, 7.92, 50.42], [3.68, 6.83, 50.42], [8.76, 9.91, 49.12], [6.22, 2.3, 48.36], [6.22, 7.37, 48.36], [3.69, 9.91, 47.59], [5.68, 9.9, 46.28], [6.77, 4.85, 46.27], [8.75, 7.92, 46.14], [3.7, 6.82, 46.14], [8.76, 9.91, 44.82], [6.22, 2.3, 44.06], [6.22, 7.37, 44.06], [3.69, 9.91, 43.29], [5.68, 9.9, 41.98], [6.77, 4.85, 41.98], [8.75, 7.92, 41.84], [3.7, 6.82, 41.85], [8.76, 9.91, 40.53], [6.22, 2.3, 39.77], [6.22, 7.37, 39.77], [3.69, 9.91, 39.0], [5.68, 9.9, 37.69], [6.77, 4.85, 37.68], [8.75, 7.92, 37.55], [3.7, 6.82, 37.55], [8.76, 9.91, 36.24], [6.22, 2.3, 35.47], [6.22, 7.37, 35.47], [3.62, 9.93, 34.71], [5.61, 9.86, 33.47], [6.82, 4.81, 33.57], [8.65, 7.9, 32.91], [3.73, 6.79, 33.17], [9.09, 9.98, 31.92], [6.15, 2.22, 31.12], [6.17, 6.65, 30.93], [2.82, 9.77, 31.09], [6.02, 9.56, 29.73], [6.3, 4.09, 27.79], [3.68, 2.9, 54.67], [8.75, 1.69, 54.66], [3.68, 4.83, 53.29], [1.14, 7.38, 52.69], [1.14, 2.3, 52.69], [8.76, 4.84, 51.82], [0.62, 4.84, 50.57], [1.67, 9.91, 50.57], [3.68, 2.84, 50.42], [8.76, 1.76, 50.42], [3.69, 4.84, 49.12], [1.15, 7.37, 48.36], [1.15, 2.3, 48.36], [8.76, 4.84, 47.59], [0.61, 4.83, 46.28], [1.7, 9.92, 46.27], [3.68, 2.85, 46.14], [8.77, 1.75, 46.14], [3.69, 4.84, 44.82], [1.15, 7.37, 44.06], [1.15, 2.3, 44.06], [8.76, 4.84, 43.29], [0.61, 4.83, 41.98], [1.7, 9.92, 41.98], [3.68, 2.85, 41.84], [8.77, 1.75, 41.85], [3.69, 4.84, 40.53], [1.15, 7.37, 39.77], [1.15, 2.3, 39.77], [8.76, 4.84, 39.0], [0.61, 4.83, 37.69], [1.7, 9.92, 37.68], [3.68, 2.85, 37.55], [8.77, 1.75, 37.55], [3.69, 4.84, 36.24], [1.15, 7.37, 35.47], [1.15, 2.3, 35.47], [8.81, 4.8, 34.88], [0.59, 4.93, 33.54], [1.56, 9.91, 33.26], [3.75, 2.8, 33.3], [8.7, 1.77, 33.24], [3.65, 4.77, 31.97], [1.02, 7.08, 29.68], [1.18, 2.66, 31.26], [8.45, 5.06, 28.27], [8.57, 4.46, 30.56], [1.64, 0.25, 29.14]], "relaxed_positions_A": [[8.84, 6.26, 6.77], [6.41, 3.89, 6.78], [5.58, 2.58, 7.98], [9.66, 7.57, 7.98], [2.54, 10.15, 8.54], [7.62, 5.08, 8.01], [1.37, 8.39, 8.68], [8.96, 3.63, 9.02], [6.27, 6.53, 9.02], [3.72, 1.76, 8.68], [8.68, 9.07, 9.04], [6.56, 1.08, 9.04], [6.18, 3.77, 9.63], [1.16, 1.14, 9.52], [9.04, 6.38, 9.62], [3.92, 9.01, 9.53], [7.53, 7.68, 10.29], [7.7, 2.47, 10.29], [2.54, 2.45, 10.44], [2.54, 7.7, 10.44], [5.19, 0.32, 10.39], [9.93, 4.76, 10.47], [10.04, 9.84, 10.39], [5.3, 5.39, 10.47], [9.04, 1.22, 11.39], [3.9, 3.89, 11.3], [6.19, 8.94, 11.39], [1.18, 6.27, 11.3], [3.56, 1.08, 11.69], [1.52, 9.07, 11.69], [6.69, 6.25, 11.82], [8.54, 3.91, 11.82], [3.91, 6.62, 11.64], [6.31, 1.55, 11.85], [8.92, 8.61, 11.85], [1.17, 3.53, 11.64], [2.54, 5.07, 12.55], [7.61, 0.0, 12.61], [9.8, 2.53, 12.93], [0.31, 7.62, 12.91], [5.43, 7.62, 12.92], [4.77, 2.53, 12.91], [7.61, 5.08, 13.3], [2.54, 0.0, 13.27], [6.28, 3.51, 14.03], [3.87, 8.58, 14.03], [1.2, 1.57, 14.03], [8.95, 6.64, 14.03], [6.64, 9.04, 14.12], [8.58, 1.11, 14.12], [3.51, 3.96, 14.12], [1.57, 6.19, 14.12], [1.11, 8.95, 14.48], [6.19, 6.28, 14.48], [3.96, 1.2, 14.48], [9.04, 3.87, 14.48], [2.54, 2.54, 15.45], [2.54, 7.61, 15.45], [7.61, 7.61, 15.45], [7.61, 2.54, 15.45], [0.0, 5.42, 15.45], [5.08, 9.81, 15.45], [5.08, 4.73, 15.45], [0.0, 0.34, 15.45], [3.96, 6.28, 16.42], [9.04, 8.95, 16.42], [1.11, 3.87, 16.42], [6.19, 1.2, 16.42], [8.58, 6.19, 16.79], [6.64, 3.96, 16.79], [1.57, 1.11, 16.79], [3.51, 9.04, 16.79], [8.95, 1.57, 16.88], [1.2, 6.64, 16.88], [3.87, 3.51, 16.88], [6.28, 8.58, 16.88], [7.61, 0.0, 17.65], [2.54, 5.08, 17.65], [4.73, 7.61, 17.99], [5.42, 2.54, 17.99], [0.34, 2.54, 17.99], [9.81, 7.61, 17.99], [2.54, 0.0, 18.33], [7.61, 5.08, 18.33], [1.2, 8.58, 19.1], [8.95, 3.51, 19.1], [6.28, 6.64, 19.1], [3.87, 1.57, 19.1], [1.57, 3.96, 19.19], [3.51, 6.19, 19.19], [8.58, 9.04, 19.19], [6.64, 1.11, 19.19], [6.19, 3.87, 19.56], [1.11, 1.2, 19.56], [9.04, 6.28, 19.56], [3.96, 8.95, 19.56], [7.61, 7.61, 20.53], [7.61, 2.54, 20.53], [2.54, 2.54, 20.53], [2.54, 7.61, 20.53], [5.08, 0.34, 20.53], [0.0, 4.73, 20.53], [0.0, 9.81, 20.53], [5.08, 5.42, 20.53], [9.04, 1.2, 21.5], [3.96, 3.87, 21.5], [6.19, 8.95, 21.5], [1.11, 6.28, 21.5], [3.51, 1.11, 21.87], [1.57, 9.04, 21.87], [6.64, 6.19, 21.87], [8.58, 3.96, 21.87], [3.87, 6.64, 21.96], [6.28, 1.57, 21.96], [8.95, 8.58, 21.96], [1.2, 3.51, 21.96], [2.54, 5.08, 22.71], [7.62, 0.03, 22.72], [9.83, 2.54, 23.11], [0.35, 7.63, 23.06], [5.39, 7.62, 23.05], [4.74, 2.54, 23.06], [7.61, 5.06, 23.43], [2.51, 0.01, 23.4], [6.27, 3.52, 24.24], [3.82, 8.57, 24.12], [1.22, 1.56, 24.19], [8.99, 6.63, 24.32], [6.62, 9.05, 24.18], [8.61, 1.14, 24.28], [3.5, 3.94, 24.2], [1.6, 6.25, 24.21], [1.04, 8.97, 24.62], [6.24, 6.27, 24.61], [3.98, 1.18, 24.57], [9.01, 3.91, 24.73], [2.67, 2.44, 25.65], [2.43, 7.69, 25.66], [7.62, 7.73, 25.49], [7.55, 2.48, 25.63], [0.18, 5.44, 25.56], [5.01, 9.77, 25.56], [4.98, 4.8, 25.51], [10.13, 0.33, 25.66], [3.9, 6.32, 26.46], [8.91, 9.0, 26.56], [1.29, 3.91, 26.35], [6.29, 1.01, 26.38], [1.44, 1.19, 26.94], [3.46, 9.11, 26.87], [8.87, 1.65, 27.18], [1.16, 6.59, 27.11], [3.99, 3.51, 26.97], [6.24, 8.32, 26.91], [7.5, 10.08, 27.66], [2.72, 5.02, 27.77], [4.56, 7.77, 28.0], [0.33, 2.8, 27.86], [1.43, 4.03, 29.17], [3.56, 6.49, 29.28], [8.71, 7.94, 54.71], [3.63, 6.73, 54.71], [8.71, 9.87, 53.33], [6.17, 2.27, 52.73], [6.16, 7.34, 52.73], [3.64, 9.88, 51.86], [5.65, 9.88, 50.61], [6.7, 4.8, 50.61], [8.71, 7.88, 50.46], [3.63, 6.79, 50.46], [8.72, 9.87, 49.16], [6.18, 2.26, 48.4], [6.17, 7.33, 48.4], [3.64, 9.88, 47.63], [5.63, 9.86, 46.32], [6.72, 4.81, 46.31], [8.7, 7.89, 46.18], [3.65, 6.79, 46.18], [8.72, 9.87, 44.87], [6.18, 2.26, 44.1], [6.17, 7.33, 44.1], [3.64, 9.88, 43.34], [5.63, 9.86, 42.02], [6.72, 4.81, 42.02], [8.7, 7.89, 41.89], [3.65, 6.79, 41.89], [8.72, 9.87, 40.57], [6.18, 2.26, 39.81], [6.17, 7.33, 39.81], [3.64, 9.88, 39.04], [5.63, 9.86, 37.73], [6.72, 4.81, 37.72], [8.7, 7.89, 37.59], [3.65, 6.79, 37.59], [8.72, 9.87, 36.28], [6.18, 2.26, 35.51], [6.17, 7.33, 35.51], [3.63, 9.87, 34.75], [5.59, 9.83, 33.43], [6.79, 4.76, 33.57], [8.67, 7.88, 33.12], [3.56, 6.77, 33.33], [9.09, 9.9, 32.0], [6.16, 2.35, 31.18], [5.98, 6.95, 31.25], [2.79, 9.9, 31.08], [6.04, 9.67, 29.71], [6.39, 4.03, 27.77], [3.63, 2.87, 54.71], [8.7, 1.65, 54.71], [3.64, 4.8, 53.33], [1.09, 7.34, 52.73], [1.09, 2.26, 52.73], [8.71, 4.81, 51.86], [0.58, 4.8, 50.61], [1.62, 9.88, 50.61], [3.64, 2.8, 50.46], [8.71, 1.72, 50.46], [3.64, 4.8, 49.16], [1.1, 7.34, 48.4], [1.1, 2.26, 48.4], [8.71, 4.8, 47.63], [0.56, 4.79, 46.32], [1.65, 9.89, 46.31], [3.63, 2.81, 46.18], [8.72, 1.71, 46.18], [3.64, 4.8, 44.87], [1.1, 7.34, 44.1], [1.1, 2.26, 44.1], [8.71, 4.8, 43.34], [0.56, 4.79, 42.02], [1.65, 9.89, 42.02], [3.63, 2.81, 41.89], [8.72, 1.71, 41.89], [3.64, 4.8, 40.57], [1.1, 7.34, 39.81], [1.1, 2.26, 39.81], [8.71, 4.8, 39.04], [0.56, 4.79, 37.73], [1.65, 9.89, 37.72], [3.63, 2.81, 37.59], [8.72, 1.71, 37.59], [3.64, 4.8, 36.28], [1.1, 7.34, 35.51], [1.1, 2.26, 35.51], [8.73, 4.79, 34.96], [0.51, 4.87, 33.62], [1.55, 9.88, 33.28], [3.7, 2.8, 33.32], [8.66, 1.74, 33.23], [3.57, 4.79, 32.03], [1.08, 7.11, 29.74], [1.11, 2.7, 31.29], [8.54, 5.0, 28.17], [8.54, 4.86, 30.55], [1.57, 0.26, 29.1]], "largest_force_eV_per_A": 0.075}, "notes_on_the_results": {"warnings": ["In₂O₃'s bare levels, and so the dipole, are those of its partly filled plane, and may be far from a real surface's. So may the line-up, where the crystals hardly bond.", "BaSe₃'s bare levels, and so the dipole, are those of its partly filled plane, and may be far from a real surface's. So may the line-up, where the crystals hardly bond.", "The joined cell has rearranged, moving an atom of Se in BaSe₃ by 2.6 Å, and another search could end elsewhere.", "The crystals have begun to react or mix, and the values include that. These atoms have lost at least half of their shortest bonds to their own crystal, and are bonded to the other: 1 Se of BaSe₃ (from Se to In)."]}, "run_times": ["structure search with the learned potential PET-MAD and D3 (256 atoms): 1,333 s on 16 vCPUs (AMD EPYC).", "r²SCAN+rVV10 potentials and edges of a bulk crystal in our DFT code, 2 runs (8 to 40 atoms): 6 to 42 s each on 16 vCPUs (AMD EPYC, Intel Xeon).", "HSE06 band edges of a bulk crystal in our DFT code (40 atoms): 15 s on 60 vCPUs (AMD EPYC).", "HSE06 band edges of a bulk crystal in our DFT code (8 atoms): 23 s on 16 vCPUs (AMD EPYC).", "r²SCAN+rVV10 relaxation of a slab in our DFT code, 5 runs (96 to 256 atoms): 237 to 3,024 s each on 16 vCPUs (AMD EPYC, Intel Xeon).", "r²SCAN+rVV10 single point of a slab in our DFT code, 5 runs (96 to 256 atoms): 62 to 1,121 s each on 16 vCPUs (AMD EPYC, Intel Xeon)."]}